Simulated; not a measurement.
{"series": "Selective deposition: RuO₄ [ruthenium tetroxide] on a layer of Si(nPr)Cl₃ [trichloro(propyl)silane] on each surface", "what_changes": "the surface", "about": "These values are gathered from the members' own records, and the series may have further members that aren't given here. A pair of members is compared in the methods that have both. The methods disagree on it if two put it in opposite orders, each by more than any stated margin, and it's otherwise too close to tell if one is within that margin. Signs are counted likewise. A percentage is null where the mean size is within the margin. Agreement between methods doesn't show that they're right.", "quantities": [{"quantity": "the whole precursor's adsorption energy on the full layer, in eV", "methods_and_checks": ["Plane-wave PAW DFT on slabs in the DFT code. Learned potentials proposed the structures, r²SCAN+rVV10 converged them, and any other method is a single point on those. Energies have no zero-point terms. Each member has the fastest of its searched reactions, by transition-state theory at 250 °C and 10 Pa, so the sort can change along the series. A product can fall back until its by-product leaves, or until a further step uses it up, which is assumed to take a second. An H atom that splits off an arriving molecule on a metal is assumed not to return. The layer is one packing in a small periodic cell, on an ideal slab, and a missing molecule repeats in every cell. A real layer has a range of gaps, and boundaries and dirt, and can spread aside to make room. A co-reactant can also change it, as by hydrolysing a silane's remaining ligands. So these numbers don't say whether a real film grows. No barrier in a layer has been checked against a measurement. Forty cases on layers were searched again, from another seed and with twice the effort. In r²SCAN+rVV10, 76 bound states moved by 0.06 eV on average (5% of the binding), and three were lower by 0.2 to 0.9 eV. 126 reactions' tops moved by 0.15 eV (13% of their mean distance from the gas's level): 12 were lower by 0.2 to 1.3 eV, and 14 higher by 0.2 to 1.0. So the fastest rate at 250 °C moved over a hundredfold on 17 of 75 faces. Both searches share their potentials and their rules for sites, and can miss the same path. These are calculated steps on ideal slabs, and no forecast of whether or where a film grows, even where the methods agree. A rule that we built on such steps called 22 of 50 published cases of selective deposition rightly (44%), where always saying “no selectivity” gets 25."], "members": [{"member": "amorphous Si₃N₄ with 4.3 NH₂ and 4.3 NH per nm²", "r²SCAN+rVV10": -0.45, "rev-vdW-DF2": -0.36, "optB88-vdW": -0.53, "HSE06-D3(BJ)": -0.4}, {"member": "bare Cu(111)", "note": "It binds more strongly beyond a barrier to its entry.", "r²SCAN+rVV10": -0.69, "rev-vdW-DF2": -0.53, "optB88-vdW": -0.68}, {"member": "bare Ru(0001)", "r²SCAN+rVV10": -4.7, "rev-vdW-DF2": -4.09, "optB88-vdW": -4.16}, {"member": "bare TiN(100)", "r²SCAN+rVV10": -6.27, "rev-vdW-DF2": -5.08, "optB88-vdW": -5.48}], "agreement": {"margin": 0.1, "all methods": {"on_each_member's_sign": {"agree": 4, "disagree": 0}, "on_each_pair's_order": {"agree": 6, "disagree": 0}}, "rev-vdW-DF2 against r²SCAN+rVV10": {"on_each_member's_sign": {"agree": 4, "disagree": 0}, "on_each_pair's_order": {"agree": 6, "disagree": 0}, "mean_difference": 0.512, "mean_absolute_difference_as_percent_of_the_mean_size": 16.9, "mean_absolute_difference_in_changes_between_members_as_percent_of_their_mean_size": 17.5}, "optB88-vdW against r²SCAN+rVV10": {"on_each_member's_sign": {"agree": 4, "disagree": 0}, "on_each_pair's_order": {"agree": 6, "disagree": 0}, "mean_difference": 0.315, "mean_absolute_difference_as_percent_of_the_mean_size": 11.7, "mean_absolute_difference_in_changes_between_members_as_percent_of_their_mean_size": 14.6}}}, {"quantity": "the energy of the fastest reaction's top on the full layer, from the reactants, in eV", "methods_and_checks": ["Plane-wave PAW DFT on slabs in the DFT code. Learned potentials proposed the structures, r²SCAN+rVV10 converged them, and any other method is a single point on those. Energies have no zero-point terms. Each member has the fastest of its searched reactions, by transition-state theory at 250 °C and 10 Pa, so the sort can change along the series. A product can fall back until its by-product leaves, or until a further step uses it up, which is assumed to take a second. An H atom that splits off an arriving molecule on a metal is assumed not to return. The layer is one packing in a small periodic cell, on an ideal slab, and a missing molecule repeats in every cell. A real layer has a range of gaps, and boundaries and dirt, and can spread aside to make room. A co-reactant can also change it, as by hydrolysing a silane's remaining ligands. So these numbers don't say whether a real film grows. No barrier in a layer has been checked against a measurement. Forty cases on layers were searched again, from another seed and with twice the effort. In r²SCAN+rVV10, 76 bound states moved by 0.06 eV on average (5% of the binding), and three were lower by 0.2 to 0.9 eV. 126 reactions' tops moved by 0.15 eV (13% of their mean distance from the gas's level): 12 were lower by 0.2 to 1.3 eV, and 14 higher by 0.2 to 1.0. So the fastest rate at 250 °C moved over a hundredfold on 17 of 75 faces. Both searches share their potentials and their rules for sites, and can miss the same path. These are calculated steps on ideal slabs, and no forecast of whether or where a film grows, even where the methods agree. A rule that we built on such steps called 22 of 50 published cases of selective deposition rightly (44%), where always saying “no selectivity” gets 25."], "members": [{"member": "amorphous Si₃N₄ with 4.3 NH₂ and 4.3 NH per nm²", "note": "[C₃H₆Cl₂Si]H* + RuO₄ → [C₃H₆Cl₂Si]ORuO₂(OH)*, where the inhibitor's group is in square brackets.", "r²SCAN+rVV10": 0.69, "rev-vdW-DF2": 0.78, "optB88-vdW": 0.66, "HSE06-D3(BJ)": 0.65}, {"member": "bare Cu(111)", "note": "RuO₄ → RuO₄*, between the inhibitors. Its top is a constrained structure, and no saddle. Somewhere on its path inhibitors have moved across the face, with no barrier calculated for that.", "r²SCAN+rVV10": -0.43, "rev-vdW-DF2": -0.22, "optB88-vdW": -0.41}, {"member": "bare Ru(0001)", "note": "RuO₄ → its products* (Ru–O parted). It's taken to have no barrier, which DFT didn't test."}, {"member": "bare TiN(100)", "note": "RuO₄ → RuO₃* + O*.", "r²SCAN+rVV10": -4.49, "rev-vdW-DF2": -3.51, "optB88-vdW": -3.91}], "agreement": {"margin": 0.1, "all methods": {"on_each_member's_sign": {"agree": 3, "disagree": 0}, "on_each_pair's_order": {"agree": 3, "disagree": 0}}, "rev-vdW-DF2 against r²SCAN+rVV10": {"on_each_member's_sign": {"agree": 3, "disagree": 0}, "on_each_pair's_order": {"agree": 3, "disagree": 0}, "mean_difference": 0.427, "mean_absolute_difference_as_percent_of_the_mean_size": 22.8, "mean_absolute_difference_in_changes_between_members_as_percent_of_their_mean_size": 17.2}, "optB88-vdW against r²SCAN+rVV10": {"on_each_member's_sign": {"agree": 3, "disagree": 0}, "on_each_pair's_order": {"agree": 3, "disagree": 0}, "mean_difference": 0.19, "mean_absolute_difference_as_percent_of_the_mean_size": 11.2, "mean_absolute_difference_in_changes_between_members_as_percent_of_their_mean_size": 11.8}}}, {"quantity": "the whole precursor's adsorption energy on the layer with one molecule missing, in eV", "methods_and_checks": ["Plane-wave PAW DFT on slabs in the DFT code. Learned potentials proposed the structures, r²SCAN+rVV10 converged them, and any other method is a single point on those. Energies have no zero-point terms. Each member has the fastest of its searched reactions, by transition-state theory at 250 °C and 10 Pa, so the sort can change along the series. A product can fall back until its by-product leaves, or until a further step uses it up, which is assumed to take a second. An H atom that splits off an arriving molecule on a metal is assumed not to return. The layer is one packing in a small periodic cell, on an ideal slab, and a missing molecule repeats in every cell. A real layer has a range of gaps, and boundaries and dirt, and can spread aside to make room. A co-reactant can also change it, as by hydrolysing a silane's remaining ligands. So these numbers don't say whether a real film grows. No barrier in a layer has been checked against a measurement. Forty cases on layers were searched again, from another seed and with twice the effort. In r²SCAN+rVV10, 76 bound states moved by 0.06 eV on average (5% of the binding), and three were lower by 0.2 to 0.9 eV. 126 reactions' tops moved by 0.15 eV (13% of their mean distance from the gas's level): 12 were lower by 0.2 to 1.3 eV, and 14 higher by 0.2 to 1.0. So the fastest rate at 250 °C moved over a hundredfold on 17 of 75 faces. Both searches share their potentials and their rules for sites, and can miss the same path. These are calculated steps on ideal slabs, and no forecast of whether or where a film grows, even where the methods agree. A rule that we built on such steps called 22 of 50 published cases of selective deposition rightly (44%), where always saying “no selectivity” gets 25."], "members": [{"member": "amorphous Si₃N₄ with 4.3 NH₂ and 4.3 NH per nm²", "r²SCAN+rVV10": -0.62, "rev-vdW-DF2": -0.41, "optB88-vdW": -0.62, "HSE06-D3(BJ)": -0.5}, {"member": "bare Cu(111)", "r²SCAN+rVV10": -3.63, "rev-vdW-DF2": -2.57, "optB88-vdW": -2.74}, {"member": "bare Ru(0001)", "r²SCAN+rVV10": -4.78, "rev-vdW-DF2": -4.19, "optB88-vdW": -4.24}, {"member": "bare TiN(100)", "note": "No sound bound state of the whole precursor was found, but a pose reacted as DFT relaxed it."}], "agreement": {"margin": 0.1, "all methods": {"on_each_member's_sign": {"agree": 3, "disagree": 0}, "on_each_pair's_order": {"agree": 3, "disagree": 0}}, "rev-vdW-DF2 against r²SCAN+rVV10": {"on_each_member's_sign": {"agree": 3, "disagree": 0}, "on_each_pair's_order": {"agree": 3, "disagree": 0}, "mean_difference": 0.62, "mean_absolute_difference_as_percent_of_the_mean_size": 20.6, "mean_absolute_difference_in_changes_between_members_as_percent_of_their_mean_size": 20.4}, "optB88-vdW against r²SCAN+rVV10": {"on_each_member's_sign": {"agree": 3, "disagree": 0}, "on_each_pair's_order": {"agree": 3, "disagree": 0}, "mean_difference": 0.477, "mean_absolute_difference_as_percent_of_the_mean_size": 15.8, "mean_absolute_difference_in_changes_between_members_as_percent_of_their_mean_size": 21.4}}}, {"quantity": "the energy of the fastest reaction's top on the layer with one molecule missing, from the reactants, in eV", "methods_and_checks": ["Plane-wave PAW DFT on slabs in the DFT code. Learned potentials proposed the structures, r²SCAN+rVV10 converged them, and any other method is a single point on those. Energies have no zero-point terms. Each member has the fastest of its searched reactions, by transition-state theory at 250 °C and 10 Pa, so the sort can change along the series. A product can fall back until its by-product leaves, or until a further step uses it up, which is assumed to take a second. An H atom that splits off an arriving molecule on a metal is assumed not to return. The layer is one packing in a small periodic cell, on an ideal slab, and a missing molecule repeats in every cell. A real layer has a range of gaps, and boundaries and dirt, and can spread aside to make room. A co-reactant can also change it, as by hydrolysing a silane's remaining ligands. So these numbers don't say whether a real film grows. No barrier in a layer has been checked against a measurement. Forty cases on layers were searched again, from another seed and with twice the effort. In r²SCAN+rVV10, 76 bound states moved by 0.06 eV on average (5% of the binding), and three were lower by 0.2 to 0.9 eV. 126 reactions' tops moved by 0.15 eV (13% of their mean distance from the gas's level): 12 were lower by 0.2 to 1.3 eV, and 14 higher by 0.2 to 1.0. So the fastest rate at 250 °C moved over a hundredfold on 17 of 75 faces. Both searches share their potentials and their rules for sites, and can miss the same path. These are calculated steps on ideal slabs, and no forecast of whether or where a film grows, even where the methods agree. A rule that we built on such steps called 22 of 50 published cases of selective deposition rightly (44%), where always saying “no selectivity” gets 25."], "members": [{"member": "amorphous Si₃N₄ with 4.3 NH₂ and 4.3 NH per nm²", "note": "[C₃H₆Cl₂Si]H* + RuO₄ → [C₃H₆Cl₂Si]ORuO₂(OH)*, where the inhibitor's group is in square brackets. Its top is a constrained structure, and no saddle.", "r²SCAN+rVV10": 0.09, "rev-vdW-DF2": 0.57, "optB88-vdW": 0.34, "HSE06-D3(BJ)": -0.14}, {"member": "bare Cu(111)", "note": "RuO₄ → RuO₃* + O*. Somewhere on its path inhibitors have moved across the face, with no barrier calculated for that.", "r²SCAN+rVV10": -2.95, "rev-vdW-DF2": -1.87, "optB88-vdW": -2.02}, {"member": "bare Ru(0001)", "note": "RuO₄ → its products* (Ru–O parted). It's taken to have no barrier, which DFT didn't test. Somewhere on its path inhibitors have moved across the face, with no barrier calculated for that."}, {"member": "bare TiN(100)", "note": "RuO₄ → its products* (Ru–O parted). It's taken to have no barrier, which DFT didn't test."}], "agreement": {"margin": 0.1, "all methods": {"on_each_member's_sign": {"agree": 1, "disagree": 1}, "on_each_pair's_order": {"agree": 1, "disagree": 0}}, "rev-vdW-DF2 against r²SCAN+rVV10": {"on_each_member's_sign": {"agree": 1, "disagree": 0, "too_close_to_tell": 1}, "on_each_pair's_order": {"agree": 1, "disagree": 0}, "mean_difference": 0.78, "mean_absolute_difference_as_percent_of_the_mean_size": 51.3, "mean_absolute_difference_in_changes_between_members_as_percent_of_their_mean_size": 19.7}, "optB88-vdW against r²SCAN+rVV10": {"on_each_member's_sign": {"agree": 1, "disagree": 0, "too_close_to_tell": 1}, "on_each_pair's_order": {"agree": 1, "disagree": 0}, "mean_difference": 0.59, "mean_absolute_difference_as_percent_of_the_mean_size": 38.8, "mean_absolute_difference_in_changes_between_members_as_percent_of_their_mean_size": 22.4}}}]}